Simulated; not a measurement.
{"formula": "Ba2LaCu5S6", "space_group": "C2/m", "property": "orbital make-up of the electronic states", "method": {"name": "r²SCAN, with Löwdin's projections of the states", "program": "our DFT code", "known_error": "In our tests on 61 crystals, our DFT code and VASP agreed within 0.05 eV on a centre and 1 point on a share nine times in ten, but another choice of orbitals often changes a share by 10 to 60% of itself, and typically moves a centre by 0.1 eV, or by 0.3 for an early metal's d and 0.7 for a metal's p."}, "notes": ["Our DFT code projects the states on free atoms' orbitals, made orthogonal by Löwdin's method, and our own script averages over energy, so counts and shares are approximate.", "A shell's centre is the mean energy of the middle 80% of its filled states, over all its element's atoms, and its marks are the means around their 10% and 90% points. Its count includes its share of the bonds, so a formally empty shell has one too.", "Energies are from the valence-band top, and states are counted down to −12 eV, or −17 for Ba 5p, La 5d and S 3p. A shell may have gaps between its marks, so its centre is a mean and needn't be a level. Weight in a distant band can pull a mark far out, and the centre too.", "The shares of the highest filled and the lowest empty state are means over any states that are degenerate with them. Those within 0.3 eV can differ, since a flatter band nearby can outweigh that state.", "The rest of the states lies in shells that aren't named, such as most elements' outer s, or in no orbital, as between the atoms. Most metals' empty p shells aren't projected on, so their neighbours' counts and shares take in part of that weight.", "The empty d shell of Ba is projected on for the shares, and not for the counts.", "The d shells of Ba and La are wide enough to take in part of the neighbours' states, so their weight in the filled states can be too high.", "The f shell of La is empty in the free atom, so its count is mixed in from other states, and its weight in the filled states depends much on the projection.", "These states are calculated without spin–orbit coupling, which would split Ba 5p.", "The remaining notes are on the crystal's structure and ground state.", "r²SCAN puts Cu's and Ag's filled d levels too high, so such a compound's gap is typically 0.6 to 1.1 eV too narrow, and can close."], "structure": {"cell": {"a": 13.824, "b": 4.088, "c": 10.349, "beta": 91.73}, "sites": [["Ba", "4i", 0.2619, 0, 0.7644], ["La", "2a", 0, 0, 0], ["Cu", "2d", 0, 0.5, 0.5], ["Cu", "4i", 0.1121, 0, 0.4749], ["Cu", "4i", 0.4667, 0, 0.252], ["S", "4i", 0.0612, 0, 0.2641], ["S", "4i", 0.3498, 0, 0.4286], ["S", "4i", 0.3637, 0, 0.0679]], "relaxed_in": "r²SCAN", "starting_structure": "a guess, made by putting other elements into another crystal's structure, and relaxing or resizing it with learned potentials"}, "values": {"filled_shells": {"Ba 5p": {"electrons_per_atom": 6.0, "centre_eV": -13.19, "lower_mark_eV": -14.1, "upper_mark_eV": -12.3}, "La 5d": {"electrons_per_atom": 2.0, "centre_eV": null, "lower_mark_eV": null, "upper_mark_eV": -1.2}, "La 4f": {"electrons_per_atom": 0.2, "centre_eV": -1.94, "lower_mark_eV": -4.1, "upper_mark_eV": -0.4}, "Cu 3d": {"electrons_per_atom": 9.8, "centre_eV": -2.07, "lower_mark_eV": -3.8, "upper_mark_eV": -0.9}, "S 3p": {"electrons_per_atom": 5.1, "centre_eV": -3.4, "lower_mark_eV": -5.3, "upper_mark_eV": -0.9}}, "shares_within_0.3_eV_of_the_valence_band_top_percent": {"Cu 3d": 52, "S 3p": 41, "Ba 5d": 2, "La 4f": 1, "La 5d": 1, "the rest": 4}, "shares_within_0.3_eV_of_the_conduction_band_bottom_percent": {"La 5d": 45, "Ba 5d": 33, "S 3p": 8, "Cu 3d": 5, "La 4f": 1, "the rest": 8}, "shares_of_the_highest_filled_state_percent": {"Cu 3d": 49, "S 3p": 46, "La 4f": 2, "the rest": 2}, "shares_of_the_lowest_empty_state_percent": {"La 5d": 42, "Ba 5d": 34, "Cu 3d": 8, "S 3p": 8, "the rest": 8}}, "ground_state": {"method": "r²SCAN", "program": "our DFT code", "energy_above_hull_meV_per_atom": 5, "magnetic_order": "none"}, "notes_on_the_results": {"notes": ["Part of La 5d lies far down, among the s bands, which pull its lower mark down to −12.8 eV, and can pull its centre too, which comes out at −4.20 eV, so neither is given as a value.", "The highest energy at which Ba 5p holds most of the states is −12.81 eV, with no empty range between that and the next filled states."]}, "run_times": {"this_property": ["Our DFT code, r²SCAN single point with density of states, 2 runs (14 atoms, 147 k-points, 1,176-point k-mesh for the density of states): 53 to 58 s each on 16 vCPUs (AMD EPYC).", "Of these, the runs added for the analysis of the shells (methods run: r²SCAN) used 15 vCPU-minutes.", "Of these, the runs added for the analysis of the band edges (methods run: r²SCAN) used 14 vCPU-minutes.", "A calculation may also rest on runs that weren't added for it."]}}